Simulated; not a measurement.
{"material": "R-3 Zn₂SiO₄(11-20) on Pca2₁ ZrO₂(110)", "family": "junctions of semiconductors and insulators", "design": {"substrate": "ZrO2 Pca2_1", "film": "Zn2SiO4", "fit": 1}, "method": "One abrupt interface between two stoichiometric slabs in vacuum, at 0 K, with the film strained to the substrate. Indices are on the axes of each space group's standard setting. Each crystal was relaxed beforehand in r²SCAN+rVV10 in VASP. The learned potential PET-MAD ranked its faces and endings, and with D3 chose the arrangement, and but for magnetic metals and some other magnets set the film's thinning and inner displacements and each slab's far face, which DFT holds as they are. r²SCAN+rVV10 in our DFT code (PAW, 480 eV, dipole correction) relaxed up to 6 Å on each side of the interface, and the same atoms of each slab alone, for up to three pairs of endings. The values are those of the pair with the highest work of separation less the cost of its two cuts, which is the potential's less what the bare slabs gain in DFT. Band edges are those of the unstrained bulk crystals in HSE06, plus any spin–orbit shift from r²SCAN in VASP, lined up by the atoms' potentials in each slab's middle, and followed to the interface along any field there.", "check_against_measurements": {"summary": "The valence offsets were compared with published measurements on 103 pairs, whatever face was measured, and the conduction offsets on 40, many of them derived from measured gaps. They were 0.91 and 0.93 eV off (root mean square). Half of the valence offsets were within 0.38 eV, but 19 missed by over 1 eV, and the worst by 3.9 eV. Sorted afterwards, those with a face that is said to be made neutral by a partly filled plane, or with a warning of a field, did no better than predicting no change, and those with a gap of over 6 eV were about 1.2 eV off. The work and the dipole are unchecked. About a fifth of the library was added after this comparison: most of its magnets, ordered alloys and semimetals, every crystal of over 24 atoms, and those with Pr, Nd or a noble gas.", "properties": {"valence offset": {"bar": "missed, with a mean error in a change of 0.92 eV, against a bar of 0.35 and 1.76 for predicting no change", "least_change_taken_as_resolved": "0.95 eV"}, "conduction offset": {"bar": "missed, with a mean error in a change of 0.70 eV, against a bar of 0.35 and 1.42 for predicting no change", "least_change_taken_as_resolved": "0.95 eV"}}}, "warnings": ["Only those faces of Zn₂SiO₄ that have small cells were tried, so it may have one of lower energy.", "Nothing tests how far the two crystals would react in time, or whether this interface could be grown. Other faces, endings or oxygen contents can give very different values."], "caution": "Some of these results are doubtful; see the notes after them.", "substrate": {"formula": "ZrO2", "space_group": "Pca2_1", "lattice_lengths_A": [5.272, 5.064, 5.085], "face": "(110)", "cells_in_the_ending": 1, "outer_planes_before_relaxing": "ZrO₃, Zr at 0.4 Å, O at 0.9 Å, O at 1.3 Å", "on_the_relaxed_bare_face": "each element's outermost atom lies at a depth of 0.0 Å for O and 0.4 Å for Zr", "hse06_gap_eV": 5.5, "r2scan_rvv10_gap_without_spin_orbit_coupling_eV": 4.39, "spin_orbit_coupling_included": true, "bare_ionisation_energy_eV": 6.96, "bare_electron_affinity_eV": 1.46}, "film": {"formula": "Zn2SiO4", "space_group": "R-3", "lattice_lengths_A": [13.916, 13.916, 9.281], "face": "(11-20)", "cells_in_the_ending": 1, "outer_planes_before_relaxing": "O, O₂ at 0.4 Å, Zn₂Si at 1.2 Å, Zn₂Si at 1.6 Å", "on_the_relaxed_bare_face": "each element's outermost atom lies at a depth of 0.0 Å for O, 0.8 Å for Si and 1.2 Å for Zn", "note": "The lattice lengths are the unstrained crystal's, and the bare levels the strained film's.", "hse06_gap_eV": 4.85, "r2scan_rvv10_gap_without_spin_orbit_coupling_eV": 3.43, "spin_orbit_coupling_included": true, "bare_ionisation_energy_eV": 9.23, "bare_electron_affinity_eV": 4.38}, "fit": "1 cell of Zn₂SiO₄(11-20) on 2 of ZrO₂(110), with [1-10-1] along [1-11], in 74.3 Å² and 246 atoms; the film is strained by +4.0% and −4.1% in the plane and −0.3% along its normal", "values": {"valence_offset_eV": -0.35, "conduction_offset_eV": -1.0, "work_of_separation_J_per_m2": 1.67, "shortest_distance_across_A": 1.99, "interface_dipole_eV": 1.92, "alignment": "staggered (type II), with the lower conduction edge in Zn₂SiO₄ and the higher valence edge in ZrO₂"}, "standard_errors": {}, "definitions": {"valence_offset_eV": "The film's valence edge less the substrate's.", "conduction_offset_eV": "The film's conduction edge less the substrate's.", "work_of_separation_J_per_m2": "The energy to part the interface into two relaxed slabs, with the film still strained.", "shortest_distance_across_A": "The shortest distance between an atom of the substrate and one of the film.", "interface_dipole_eV": "How far joining raises the film's levels against the substrate's, from where a common vacuum level puts them."}, "search": ["the learned potential PET-MAD, with D3's dispersion, relaxed 64 placings of 2 pairs of endings, and has a work of separation of 1.66 J/m² for this one", "ZrO₂ ends, before relaxing and in one cell of its face, in ZrO₃, Zr at 0.4 Å, O at 0.9 Å, O at 1.3 Å", "Zn₂SiO₄ ends, before relaxing and in one cell of its face, in O, O₂ at 0.4 Å, Zn₂Si at 1.2 Å, Zn₂Si at 1.6 Å"], "other_endings": ["in the same DFT with ZrO₂ ending in O, Zr₂O at 0.6 Å, O₂ at 0.9 Å, ZrO₃ at 2.4 Å, which ranks 0.09 J/m² behind: valence offset −0.17 eV, conduction offset −0.82 eV, dipole +2.01 eV and work of separation 1.73 J/m², with a bare ionisation energy of 7.05 eV for ZrO₂ and Zn–O nearest across (its joined cell's furthest atom, of O, moved 1.52 Å; less sure, for a rearranged joined cell, a rearranged bare slab and the start of a reaction or of mixing)"], "bonding": "shortest distance across 1.99 Å (Zn–O, the film's atom first); contacts within 1.17 times their covalent radii and 0.7 Å of both atoms' shortest: Zn–O 5.4 per nm² at 1.99–2.18 Å, O–Zr 4.0 per nm² at 2.02–2.09 Å", "structure": {"cell_A": [[5.085, 7.31, 0.0], [-5.085, 7.31, 0.0], [0.0, 0.0, 51.84]], "symbols": "O O O Zr Zr O O Zr Zr O O O O O O Zr Zr O O Zr Zr O O O O O O Zr Zr O O Zr Zr O O O O O O Zr Zr O O Zr Zr O O O O O O Zr Zr O O Zr Zr O O O O O O Zr Zr O O Zr Zr O O O O O O Zr Zr O O Zr Zr O O O O O O Zr Zr O O Zr Zr O O O O O O Zr Zr O O Zr Zr O O O O O O Zr Zr O O Zr Zr O O O O O O Zn Zn Si Zn Si Zn O O O O O O O O O Zn Zn Si Si Zn Zn O O O O O O O O O Zn Si Zn Si Zn Zn O O O O O O Zn Zn Si Zn Si Zn O O O O O O O O O Zn Zn Si Si Zn Zn O O O O O O O O O Zn Si Zn Si Zn Zn O O O O O O Zn Zn Si Zn Si Zn O O O O O O O O O Zn Zn Si Si Zn Zn O O O O O O O O O Zn Si Zn Si Zn Zn O O O", "substrate_atoms": 120, "positions_from_the_learned_potential_A": [[1.22, 3.36, 6.75], [-1.64, 7.77, 6.78], [-1.23, 10.57, 6.96], [0.04, 4.95, 7.2], [-0.07, 1.58, 7.23], [0.86, 6.87, 7.29], [3.31, 5.37, 8.11], [-2.53, 10.69, 8.54], [2.57, 7.21, 8.55], [-3.81, 9.0, 8.86], [0.77, 4.56, 8.97], [-1.24, 8.93, 8.98], [1.26, 6.86, 10.35], [-1.82, 11.28, 10.4], [3.81, 6.76, 10.52], [0.03, 1.26, 10.67], [-0.02, 5.09, 10.81], [0.71, 3.1, 11.27], [-1.83, 8.9, 11.72], [2.55, 6.93, 12.23], [-2.53, 10.71, 12.36], [1.27, 5.25, 12.48], [-4.38, 8.01, 12.58], [-1.27, 12.42, 12.61], [1.27, 3.08, 14.03], [-1.83, 7.49, 14.06], [-1.27, 10.25, 14.16], [0.01, 4.8, 14.28], [0.01, 1.26, 14.41], [0.71, 6.6, 14.92], [3.25, 5.1, 15.37], [-2.53, 10.44, 15.88], [2.55, 6.9, 16.01], [-3.81, 8.76, 16.13], [0.71, 4.2, 16.23], [-1.27, 8.62, 16.26], [1.27, 6.58, 17.68], [-1.83, 11.0, 17.71], [3.81, 6.45, 17.81], [0.01, 0.99, 17.93], [0.01, 4.77, 18.06], [0.71, 2.8, 18.57], [-1.84, 8.6, 19.01], [2.54, 6.61, 19.5], [-2.53, 10.43, 19.63], [1.27, 4.96, 19.77], [-4.36, 7.73, 19.89], [-1.28, 12.14, 19.91], [1.25, 2.81, 21.29], [3.28, 7.21, 21.33], [-1.28, 9.94, 21.42], [-0.03, 4.45, 21.72], [-0.03, 1.01, 21.69], [0.71, 6.27, 22.25], [3.19, 4.82, 22.67], [-2.58, 10.14, 23.08], [2.51, 6.74, 23.18], [-3.8, 8.43, 23.3], [0.56, 3.57, 23.61], [-1.31, 8.38, 23.65], [1.22, 10.67, 6.75], [3.44, 7.77, 6.78], [-1.23, 3.26, 6.96], [0.04, 12.26, 7.2], [-0.07, 8.89, 7.23], [-4.23, 6.87, 7.29], [-1.77, 5.37, 8.11], [2.55, 10.69, 8.54], [-2.52, 7.21, 8.55], [1.28, 9.0, 8.86], [0.77, 11.87, 8.97], [3.85, 8.93, 8.98], [-3.82, 6.86, 10.35], [-1.82, 3.97, 10.4], [-1.27, 6.76, 10.52], [0.03, 8.57, 10.67], [-0.02, 12.4, 10.81], [0.71, 10.41, 11.27], [3.25, 8.9, 11.72], [-2.53, 6.93, 12.23], [2.55, 10.71, 12.36], [1.27, 12.56, 12.48], [0.71, 8.01, 12.58], [-1.27, 5.11, 12.61], [1.27, 10.39, 14.03], [3.25, 7.49, 14.06], [-1.27, 2.94, 14.16], [0.01, 12.11, 14.28], [0.01, 8.57, 14.41], [-4.38, 6.6, 14.92], [-1.83, 5.1, 15.37], [2.55, 10.44, 15.88], [-2.53, 6.9, 16.01], [1.27, 8.76, 16.13], [0.71, 11.51, 16.23], [3.81, 8.62, 16.26], [-3.81, 6.58, 17.68], [-1.83, 3.69, 17.71], [-1.27, 6.45, 17.81], [0.01, 8.3, 17.93], [0.01, 12.08, 18.06], [0.71, 10.11, 18.57], [3.26, 8.6, 19.01], [-2.54, 6.62, 19.5], [2.56, 10.42, 19.63], [1.27, 12.26, 19.78], [0.71, 7.71, 19.9], [-1.27, 4.82, 19.95], [1.27, 10.07, 21.3], [-1.78, 7.17, 21.34], [-1.32, 2.67, 21.42], [-0.03, 11.79, 21.68], [-0.01, 8.27, 21.73], [0.67, 13.63, 22.2], [-1.79, 4.79, 22.88], [2.39, 10.16, 23.09], [-2.62, 6.67, 23.14], [1.27, 8.42, 23.35], [0.75, 11.19, 23.48], [3.74, 8.44, 23.64], [-0.73, 1.2, 45.09], [3.49, 5.08, 45.03], [-0.02, 10.22, 45.0], [3.59, 6.84, 44.78], [0.7, 9.02, 43.84], [-0.77, 11.35, 44.14], [-3.42, 6.12, 43.3], [0.03, 1.23, 43.66], [-1.59, 3.55, 42.99], [-3.5, 7.97, 43.64], [0.12, 2.73, 43.02], [0.38, 12.09, 43.15], [-1.63, 5.44, 43.11], [-1.78, 10.65, 43.01], [4.24, 7.42, 42.85], [-0.5, 7.85, 42.95], [1.08, 5.8, 43.04], [2.08, 9.6, 42.67], [-2.13, 8.83, 42.56], [1.6, 4.07, 42.58], [-0.33, 6.3, 42.51], [1.9, 9.64, 41.04], [0.08, 12.04, 41.22], [3.61, 7.2, 41.09], [-0.48, 6.18, 40.87], [0.47, 10.25, 40.58], [2.07, 8.16, 40.44], [-2.4, 8.45, 40.66], [3.49, 5.34, 40.55], [-1.92, 3.33, 40.65], [1.36, 3.81, 40.6], [-3.57, 6.04, 40.56], [0.03, 0.89, 40.28], [-1.9, 5.18, 40.0], [-3.6, 7.58, 39.97], [-0.13, 2.77, 39.99], [2.4, 4.55, 39.61], [0.72, 7.04, 39.63], [-1.04, 9.39, 39.61], [1.67, 5.66, 38.69], [-1.9, 10.82, 38.63], [-0.17, 8.2, 38.37], [-3.39, 7.65, 38.35], [-1.65, 5.03, 38.08], [-0.14, 2.88, 38.03], [-2.52, 6.46, 37.11], [0.81, 1.5, 37.09], [-0.87, 3.98, 37.11], [1.74, 5.84, 36.75], [0.04, 8.32, 36.76], [-1.66, 10.76, 36.69], [1.48, 7.7, 36.35], [0.02, 9.88, 36.27], [0.21, 4.78, 36.17], [3.5, 5.31, 36.14], [-1.94, 3.22, 36.12], [-1.18, 7.44, 36.09], [4.62, 7.75, 36.07], [1.1, 12.96, 36.07], [-3.09, 9.72, 35.85], [3.0, 8.67, 35.6], [1.39, 11.11, 35.56], [-0.35, 13.52, 35.56], [-3.21, 9.64, 34.22], [0.14, 4.74, 34.22], [-1.47, 7.18, 34.18], [-0.47, 13.43, 33.93], [0.44, 2.9, 33.71], [-3.09, 8.1, 33.71], [2.71, 8.4, 33.7], [-1.62, 5.32, 33.67], [-1.97, 10.54, 33.65], [1.33, 11.07, 33.62], [1.51, 5.97, 33.51], [0.05, 8.14, 33.43], [3.19, 5.09, 33.09], [1.5, 7.53, 33.03], [-0.2, 10.01, 33.03], [-2.68, 4.55, 32.68], [-4.37, 7.04, 32.69], [-1.04, 2.08, 32.67], [-3.41, 5.66, 31.75], [-1.9, 3.51, 31.7], [-0.17, 0.89, 31.43], [1.69, 7.65, 31.42], [3.44, 5.03, 31.15], [-0.14, 10.19, 31.1], [2.57, 6.46, 30.18], [0.81, 8.81, 30.15], [-0.87, 11.29, 30.17], [-3.4, 5.88, 29.75], [0.05, 1.02, 29.83], [-1.74, 3.39, 29.77], [-3.56, 7.79, 29.46], [-0.03, 2.58, 29.36], [0.23, 12.03, 29.27], [-1.57, 5.27, 29.39], [-1.95, 10.56, 29.18], [3.96, 7.43, 29.12], [-0.48, 7.73, 29.23], [1.1, 5.63, 29.18], [2.0, 9.74, 28.74], [-2.05, 8.72, 28.67], [1.33, 3.75, 28.59], [-0.37, 6.18, 28.8], [1.91, 9.53, 27.11], [0.15, 11.75, 27.35], [3.88, 7.16, 27.18], [-0.58, 6.1, 27.16], [0.38, 9.92, 26.66], [2.15, 7.97, 26.75], [-2.28, 8.33, 26.78], [3.6, 5.26, 26.83], [-2.11, 3.09, 26.21], [1.23, 3.93, 26.71], [-3.55, 5.9, 27.37], [0.27, 0.61, 26.13], [-1.94, 4.94, 26.41], [-3.38, 7.2, 26.39], [0.03, 2.05, 24.79], [2.47, 4.52, 25.9], [0.87, 6.7, 26.22], [-0.95, 9.08, 25.48], [1.96, 5.79, 24.97], [-1.95, 10.68, 24.99], [-2.7, 6.36, 25.14]], "relaxed_positions_A": [[1.22, 3.36, 6.75], [-1.64, 7.77, 6.78], [-1.23, 10.57, 6.96], [0.04, 4.95, 7.2], [-0.07, 1.58, 7.23], [0.86, 6.87, 7.29], [3.31, 5.37, 8.11], [-2.53, 10.69, 8.54], [2.57, 7.21, 8.55], [-3.81, 9.0, 8.86], [0.77, 4.56, 8.97], [-1.24, 8.93, 8.98], [1.26, 6.86, 10.35], [-1.82, 11.28, 10.4], [3.81, 6.76, 10.52], [0.03, 1.26, 10.67], [-0.02, 5.09, 10.81], [0.71, 3.1, 11.27], [-1.83, 8.9, 11.72], [2.55, 6.93, 12.23], [-2.53, 10.71, 12.36], [1.27, 5.25, 12.48], [-4.38, 8.01, 12.58], [-1.27, 12.42, 12.61], [1.27, 3.08, 14.03], [-1.83, 7.49, 14.06], [-1.27, 10.25, 14.16], [0.01, 4.8, 14.28], [0.01, 1.26, 14.41], [0.71, 6.6, 14.92], [3.25, 5.1, 15.37], [-2.53, 10.44, 15.88], [2.55, 6.9, 16.01], [-3.81, 8.76, 16.13], [0.71, 4.2, 16.23], [-1.27, 8.62, 16.26], [1.27, 6.58, 17.68], [-1.83, 11.0, 17.71], [3.81, 6.45, 17.81], [0.01, 0.99, 17.93], [0.01, 4.77, 18.06], [0.71, 2.8, 18.57], [-1.84, 8.6, 19.01], [2.54, 6.61, 19.51], [-2.54, 10.43, 19.64], [1.27, 4.96, 19.76], [-4.36, 7.73, 19.89], [-1.28, 12.14, 19.91], [1.25, 2.81, 21.29], [3.27, 7.21, 21.34], [-1.29, 9.94, 21.42], [-0.04, 4.46, 21.71], [-0.04, 1.02, 21.69], [0.71, 6.27, 22.25], [3.19, 4.82, 22.67], [-2.58, 10.13, 23.09], [2.51, 6.73, 23.19], [-3.8, 8.43, 23.3], [0.56, 3.56, 23.61], [-1.31, 8.37, 23.65], [1.22, 10.67, 6.75], [3.44, 7.77, 6.78], [-1.23, 3.26, 6.96], [0.04, 12.26, 7.2], [-0.07, 8.89, 7.23], [-4.23, 6.87, 7.29], [-1.77, 5.37, 8.11], [2.55, 10.69, 8.54], [-2.52, 7.21, 8.55], [1.28, 9.0, 8.86], [0.77, 11.87, 8.97], [3.85, 8.93, 8.98], [-3.82, 6.86, 10.35], [-1.82, 3.97, 10.4], [-1.27, 6.76, 10.52], [0.03, 8.57, 10.67], [-0.02, 12.4, 10.81], [0.71, 10.41, 11.27], [3.25, 8.9, 11.72], [-2.53, 6.93, 12.23], [2.55, 10.71, 12.36], [1.27, 12.56, 12.48], [0.71, 8.01, 12.58], [-1.27, 5.11, 12.61], [1.27, 10.39, 14.03], [3.25, 7.49, 14.06], [-1.27, 2.94, 14.16], [0.01, 12.11, 14.28], [0.01, 8.57, 14.41], [-4.38, 6.6, 14.92], [-1.83, 5.1, 15.37], [2.55, 10.44, 15.88], [-2.53, 6.9, 16.01], [1.27, 8.76, 16.13], [0.71, 11.51, 16.23], [3.81, 8.62, 16.26], [-3.81, 6.58, 17.68], [-1.83, 3.69, 17.71], [-1.27, 6.45, 17.81], [0.01, 8.3, 17.93], [0.01, 12.08, 18.06], [0.71, 10.11, 18.57], [3.26, 8.61, 19.01], [-2.54, 6.62, 19.51], [2.55, 10.42, 19.64], [1.27, 12.27, 19.78], [0.71, 7.71, 19.9], [-1.27, 4.82, 19.96], [1.26, 10.08, 21.3], [-1.78, 7.17, 21.35], [-1.33, 2.67, 21.43], [-0.04, 11.79, 21.68], [-0.01, 8.27, 21.73], [0.66, 13.63, 22.21], [-1.78, 4.78, 22.88], [2.38, 10.16, 23.1], [-2.63, 6.66, 23.15], [1.26, 8.42, 23.35], [0.74, 11.2, 23.48], [3.74, 8.44, 23.64], [-0.72, 1.2, 45.09], [3.5, 5.08, 45.03], [-0.01, 10.22, 45.0], [3.59, 6.84, 44.78], [0.7, 9.01, 43.85], [-0.76, 11.35, 44.15], [-3.42, 6.12, 43.31], [0.03, 1.23, 43.66], [-1.58, 3.54, 42.99], [-3.5, 7.96, 43.64], [0.13, 2.73, 43.02], [0.38, 12.08, 43.15], [-1.62, 5.43, 43.11], [-1.77, 10.65, 43.02], [4.24, 7.41, 42.85], [-0.49, 7.85, 42.96], [1.09, 5.8, 43.05], [2.08, 9.6, 42.68], [-2.12, 8.82, 42.57], [1.6, 4.07, 42.59], [-0.32, 6.3, 42.51], [1.9, 9.64, 41.04], [0.09, 12.04, 41.22], [3.62, 7.2, 41.09], [-0.48, 6.17, 40.87], [0.48, 10.25, 40.58], [2.08, 8.16, 40.45], [-2.4, 8.45, 40.66], [3.5, 5.34, 40.55], [-1.92, 3.33, 40.66], [1.37, 3.8, 40.61], [-3.56, 6.04, 40.56], [0.03, 0.89, 40.29], [-1.9, 5.18, 40.01], [-3.6, 7.58, 39.97], [-0.13, 2.77, 39.99], [2.41, 4.55, 39.62], [0.72, 7.03, 39.63], [-1.03, 9.39, 39.61], [1.68, 5.66, 38.69], [-1.9, 10.82, 38.64], [-0.16, 8.2, 38.37], [-3.39, 7.65, 38.35], [-1.65, 5.03, 38.09], [-0.14, 2.88, 38.04], [-2.51, 6.46, 37.12], [0.82, 1.5, 37.09], [-0.87, 3.98, 37.11], [1.74, 5.84, 36.76], [0.04, 8.31, 36.76], [-1.66, 10.76, 36.69], [1.49, 7.7, 36.36], [0.02, 9.88, 36.28], [0.21, 4.78, 36.17], [3.51, 5.31, 36.14], [-1.93, 3.22, 36.12], [-1.18, 7.44, 36.09], [4.62, 7.75, 36.07], [1.1, 12.95, 36.07], [-3.08, 9.72, 35.86], [3.0, 8.66, 35.61], [1.4, 11.11, 35.57], [-0.34, 13.52, 35.56], [-3.2, 9.63, 34.23], [0.14, 4.74, 34.22], [-1.46, 7.18, 34.19], [-0.46, 13.43, 33.94], [0.44, 2.89, 33.72], [-3.08, 8.1, 33.71], [2.72, 8.4, 33.7], [-1.61, 5.31, 33.67], [-1.96, 10.54, 33.65], [1.33, 11.06, 33.62], [1.52, 5.97, 33.52], [0.05, 8.14, 33.43], [3.2, 5.09, 33.1], [1.5, 7.53, 33.03], [-0.2, 10.01, 33.03], [-2.68, 4.55, 32.68], [-4.36, 7.03, 32.7], [-1.03, 2.08, 32.68], [-3.41, 5.66, 31.76], [-1.9, 3.51, 31.7], [-0.16, 0.89, 31.44], [1.7, 7.65, 31.42], [3.44, 5.03, 31.15], [-0.14, 10.19, 31.1], [2.57, 6.46, 30.18], [0.82, 8.81, 30.16], [-0.87, 11.29, 30.17], [-3.39, 5.88, 29.76], [0.05, 1.02, 29.83], [-1.73, 3.4, 29.77], [-3.56, 7.78, 29.46], [-0.03, 2.58, 29.36], [0.23, 12.03, 29.27], [-1.56, 5.28, 29.39], [-1.95, 10.56, 29.18], [3.96, 7.44, 29.13], [-0.47, 7.74, 29.22], [1.11, 5.63, 29.17], [2.01, 9.74, 28.74], [-2.04, 8.71, 28.67], [1.33, 3.75, 28.6], [-0.37, 6.18, 28.8], [1.91, 9.53, 27.11], [0.14, 11.75, 27.36], [3.89, 7.16, 27.2], [-0.58, 6.09, 27.16], [0.38, 9.92, 26.67], [2.16, 7.97, 26.74], [-2.28, 8.33, 26.78], [3.59, 5.25, 26.83], [-2.11, 3.08, 26.21], [1.22, 3.9, 26.7], [-3.54, 5.89, 27.37], [0.27, 0.6, 26.13], [-1.94, 4.93, 26.43], [-3.37, 7.19, 26.39], [0.01, 2.05, 24.81], [2.46, 4.51, 25.91], [0.86, 6.71, 26.22], [-0.94, 9.08, 25.48], [1.94, 5.78, 24.97], [-1.95, 10.68, 24.99], [-2.69, 6.35, 25.14]], "largest_force_eV_per_A": 0.055}, "notes_on_the_results": {"warnings": ["The joined cell has rearranged, moving an atom of O in Zn₂SiO₄ by 1.6 Å, and another search could end elsewhere.", "The crystals have begun to react or mix, and the values include that. These atoms have lost at least half of their shortest bonds to their own crystal, and are bonded to the other: 1 Zn of Zn₂SiO₄ (from O to O).", "Alone, the slab of Zn₂SiO₄ has rearranged, moving an atom of O by 1.4 Å, much as in the joined cell. Its bare levels are that slab's, and the work is measured against it."]}, "run_times": ["structure search with the learned potential PET-MAD and D3 (246 atoms): 1,043 s on 16 vCPUs (AMD EPYC).", "r²SCAN+rVV10 potentials and edges of a bulk crystal in our DFT code, 2 runs (12 to 42 atoms): 8 to 16 s each on 16 vCPUs (Intel Xeon).", "HSE06 band edges of a bulk crystal in our DFT code (12 atoms): 8 s on 16 vCPUs (AMD EPYC).", "HSE06 band edges of a bulk crystal in our DFT code (42 atoms): 19 s on 60 vCPUs (AMD EPYC).", "r²SCAN+rVV10 relaxation of a slab in our DFT code, 5 runs (120 to 246 atoms): 35 to 311 s each on 16 vCPUs (AMD EPYC, Intel Xeon).", "r²SCAN+rVV10 single point of a slab in our DFT code, 2 runs (246 atoms): 302 to 325 s each on 60 vCPUs (Intel Xeon).", "r²SCAN+rVV10 single point of a slab in our DFT code, 3 runs (120 to 126 atoms): 54 to 197 s each on 16 vCPUs (AMD EPYC, Intel Xeon)."]}